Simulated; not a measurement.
{"property": "how strain changes a point defect's energies", "host": "zinc-blende ZnS", "formula": "ZnS", "defect": "Ag on a site of Zn paired with an interstitial H", "symbol": "Ag_Zn–H_i", "method": "Plane-wave PAW DFT, in a supercell of 256 sites with one k-point away from Γ, Gaussian smearing of 0.01 eV and no symmetry, at 0 K and without vibrations, dispersion or spin–orbit coupling. Each charge starts from its own lowest site, structure and spin, which a search of many sites, rebonded shapes and random moves had found in r²SCAN and HSE06, without strain and with an older build. HSE06 relaxed the atoms to 0.005 eV/Å without strain, and to 0.01 at each strain of the series. DD-r²SCAN and r²SCAN each moved the atoms again, without strain. Each method has its own lattice and elastic constants, and its cutoff's middle is 510 eV in HSE06, 570 eV in DD-r²SCAN and 570 eV in r²SCAN. DD-r²SCAN is a dielectric-dependent global hybrid on r²SCAN, whose 18.4% of exact exchange is the inverse of r²SCAN's optical permittivity. G₀W₀ gives only the slope of the host's gap, on r²SCAN's orbitals and lattice and among 6×6×6 k-points. Each relaxed cell was searched for lower electronic states, with an open shell's net spin held. A strained one starts from the unstrained structure and magnetic order, so another form may come lower under strain. Dipoles come from the stress less the perfect supercell's, averaged over the defect's own symmetry. Charged formation energies have Kumagai and Oba's correction, with r²SCAN's static permittivity and its slope in the strain. Their dipoles take the band edge's own slope, in place of the program's estimated offset.", "known_error": "Against measurements, and as a share of their mean size, HSE06 missed the volumes of 12 dopants in Si, Ge, GaAs and diamond by 20% on average, the pressure shifts of 16 levels in Si, Ge, GaAs and InP by 19%, and the traceless dipoles of 6 defects in Si and diamond by 26%, with every clear sign right. Most of those levels' shifts are largely the band's own. No other host was checked, and so no oxide or nitride.", "definitions": "Strain and stress are positive in tension. The conventional cell's a lies along x and its b in the plane of x and y, and tensors are listed as xx, yy, zz, yz, xz and xy. The elastic dipole is minus the formation energy's slope in the strain, with the atoms' chemical potentials fixed. The relaxation volume is that energy's slope in the pressure, where 1 Å³ is 6.24 meV/GPa. It's the crystal's change of volume at a fixed number of sites. An atom's listed neighbours are only its nearest, and may leave out bonds that are over about a tenth longer. A charged defect's values depend on where its electrons go, and have the Fermi level tied to the valence band's top unless they name the conduction band. Where a strain splits either edge, dipoles and slopes take its mean, while the series takes the highest valence state and the lowest conduction one. Under biaxial strain the crystal is a film on the named plane with a free face, and under uniaxial stress a bar along the named direction with free sides, both by linear elasticity. Slopes are for the printed orientation under each equivalent plane or direction. The series takes at each sign the one that lowers the energy most, as if the defect could turn. Each charge is oriented and turned by itself, so the difference of two charges' printed slopes needn't be a level's.", "notes": ["At the charge -2: In the search this pair lay above its separated parts at every Fermi level, so it isn't bound, and would last only while they can't move."], "host_crystal": {"space_group": "F-43m", "a_b_c_Å": {"HSE06": [5.425, 5.425, 5.425], "DD-r²SCAN": [5.393, 5.393, 5.393], "r²SCAN": [5.39, 5.39, 5.39]}, "volume_per_atom_Å3": {"HSE06": 19.96, "DD-r²SCAN": 19.61, "r²SCAN": 19.58}, "bulk_modulus_GPa": {"HSE06": 75, "DD-r²SCAN": 80, "r²SCAN": 79}, "elastic_constants_in_HSE06_GPa": {"C11": 103, "C12": 61, "C44": 48}, "band_gap_eV": {"HSE06": 3.28, "DD-r²SCAN": 3.93, "r²SCAN": 2.71}, "gap_under_pressure_meV_per_GPa": {"HSE06": 63.2, "DD-r²SCAN": 61.7, "r²SCAN": 58.5, "G₀W₀": 63.8}, "dipole_to_add_per_unit_charge_for_the_conduction_band_in_HSE06_eV": [4.7, 4.7, 4.7, 0.0, 0.0, 0.0]}, "states": [{"charge": 1, "net_spin_μB": 1, "structure_in_HSE06": {"point_group_within_0.04_Å": "m", "in_words": "One Ag has 1 H at 2.14 Å and 3 S at 2.36 to 2.48 Å, and lies 0.78 Å from a site of Zn, which in the perfect crystal has 4 neighbours at a mean 2.35 Å. One H lies between the sites, with 1 S at 1.35 Å. The host's other largest moves are S by 0.37 Å. The largest moments, in μB, are 0.24 on S, 0.20 on Ag, 0.12 on S and 0.12 on S.", "nearest_atoms_Å": ["Ag 0.56 0.56 -0.72", "H -0.56 -0.56 0.72", "S -1.35 -1.35 1.47", "S 1.78 -1.29 -1.54", "S -1.29 1.78 -1.54", "S 1.61 1.61 1.25"]}, "Bader_charges_and_volumes_in_HSE06": "Ag +0.44 e and 20.8 Å³; H +0.01 e and 5.4 Å³; the perfect host's S -0.98 e and 26.7 Å³; the perfect host's Zn +0.98 e and 13.2 Å³", "elastic_dipole_eV": {"HSE06": [9.0, 9.0, 7.0, -2.0, -2.0, -1.6], "DD-r²SCAN": [9.4, 9.4, 7.3, -2.0, -2.0, -1.8], "r²SCAN": [8.8, 8.8, 7.1, -1.5, -1.5, -1.5]}, "relaxation_volume_Å3": {"HSE06": 17.8, "DD-r²SCAN": 17.4, "r²SCAN": 16.8}, "relaxation_volume_with_the_Fermi_level_at_the_conduction_band_Å3": {"HSE06": 28.0, "DD-r²SCAN": 27.2, "r²SCAN": 26.2}, "slopes_of_the_formation_energy": {"meV_per_%_of_biaxial_strain": {"(0 0 1)": {"HSE06": -98, "DD-r²SCAN": -100, "r²SCAN": -92}, "(0 1 0), (1 0 0)": {"HSE06": -54, "DD-r²SCAN": -54, "r²SCAN": -54}}, "meV_per_%_of_strain_under_uniaxial_stress": {"[1 1 0]": {"HSE06": -34, "DD-r²SCAN": -33, "r²SCAN": -33}, "[1 -1 0]": {"HSE06": -65, "DD-r²SCAN": -69, "r²SCAN": -62}, "[1 0 -1], [0 1 -1]": {"HSE06": -47, "DD-r²SCAN": -47, "r²SCAN": -43}, "[0 1 1], [1 0 1]": {"HSE06": -8, "DD-r²SCAN": -8, "r²SCAN": -13}}}}, {"charge": 0, "net_spin_μB": 0, "structure_in_HSE06": {"point_group_within_0.04_Å": "3m", "in_words": "One Ag has 1 H at 2.07 Å and 3 S at 2.43 Å, and lies 0.72 Å from a site of Zn, which in the perfect crystal has 4 neighbours at a mean 2.35 Å. One H lies between the sites, with 1 S at 1.36 Å. The host's other largest moves are S by 0.35 Å.", "nearest_atoms_Å": ["Ag -0.60 -0.60 -0.60", "H 0.60 0.60 0.60", "S 1.38 1.38 1.38", "S 1.32 -1.65 -1.65", "S -1.65 1.32 -1.65", "S -1.65 -1.65 1.32"]}, "Bader_charges_and_volumes_in_HSE06": "Ag +0.35 e and 21.3 Å³; H +0.04 e and 5.1 Å³", "elastic_dipole_eV": {"HSE06": [7.5, 7.5, 7.5, -0.3, -0.3, -0.3], "DD-r²SCAN": [7.8, 7.8, 7.8, -0.4, -0.4, -0.4], "r²SCAN": [7.5, 7.5, 7.5, -0.4, -0.4, -0.4]}, "relaxation_volume_Å3": {"HSE06": 16.0, "DD-r²SCAN": 15.6, "r²SCAN": 15.3}, "slopes_of_the_formation_energy": {"meV_per_%_of_biaxial_strain": {"(0 0 1), (0 1 0), (1 0 0)": {"HSE06": -62, "DD-r²SCAN": -62, "r²SCAN": -61}}, "meV_per_%_of_strain_under_uniaxial_stress": {"[1 1 0], [0 1 1], [1 0 1]": {"HSE06": -29, "DD-r²SCAN": -28, "r²SCAN": -27}, "[1 -1 0], [1 0 -1], [0 1 -1]": {"HSE06": -34, "DD-r²SCAN": -36, "r²SCAN": -35}}}}, {"charge": -2, "net_spin_μB": 0, "structure_in_HSE06": {"point_group_within_0.04_Å": "m", "in_words": "One H lies between the sites, with 2 Zn at 1.77 Å. One Ag has 4 S at 2.48 to 2.55 Å and 1 H at 2.59 Å, and lies on a site of Zn, which in the perfect crystal has 4 neighbours at a mean 2.35 Å. The host's other largest moves are Zn by 0.53 Å and Zn by 0.53 Å.", "nearest_atoms_Å": ["H 0.74 0.74 -0.76", "Ag -0.74 -0.74 0.76", "Zn 1.72 -0.37 -1.73", "Zn -0.37 1.72 -1.73", "S -2.17 -2.17 2.19", "S 0.76 0.76 2.16", "S -2.20 0.73 -0.72", "S 0.73 -2.20 -0.72"]}, "Bader_charges_and_volumes_in_HSE06": "H -0.50 e and 6.5 Å³; Ag +0.39 e and 20.5 Å³", "elastic_dipole_eV": {"HSE06": [6.2, 6.2, 6.4, -0.2, -0.2, 1.3], "DD-r²SCAN": [6.4, 6.4, 6.5, -0.3, -0.3, 1.4], "r²SCAN": [6.0, 6.0, 6.2, -0.2, -0.2, 1.5]}, "relaxation_volume_Å3": {"HSE06": 13.4, "DD-r²SCAN": 12.9, "r²SCAN": 12.4}, "relaxation_volume_with_the_Fermi_level_at_the_conduction_band_Å3": {"HSE06": -6.8, "DD-r²SCAN": -6.9, "r²SCAN": -6.3}, "slopes_of_the_formation_energy": {"meV_per_%_of_biaxial_strain": {"(0 0 1)": {"HSE06": -50, "DD-r²SCAN": -50, "r²SCAN": -47}, "(0 1 0), (1 0 0)": {"HSE06": -53, "DD-r²SCAN": -52, "r²SCAN": -50}}, "meV_per_%_of_strain_under_uniaxial_stress": {"[1 1 0]": {"HSE06": -38, "DD-r²SCAN": -39, "r²SCAN": -39}, "[1 -1 0]": {"HSE06": -13, "DD-r²SCAN": -12, "r²SCAN": -9}, "[1 0 -1], [0 1 -1]": {"HSE06": -29, "DD-r²SCAN": -30, "r²SCAN": -28}, "[0 1 1], [1 0 1]": {"HSE06": -24, "DD-r²SCAN": -24, "r²SCAN": -24}}}}], "levels": [{"transition": "(+1/0)", "notes": ["In r²SCAN it lies outside the gap."], "above_the_valence_band_eV": {"HSE06": 0.07, "DD-r²SCAN": 0.26, "r²SCAN": -0.09}, "growth_of_its_distance_from_the_valence_band_meV_per_GPa": {"HSE06": -11, "DD-r²SCAN": -11, "r²SCAN": -9}, "growth_of_its_distance_from_the_conduction_band_meV_per_GPa": {"HSE06": 74, "DD-r²SCAN": 73, "r²SCAN": 68}}, {"transition": "(0/-2)", "above_the_valence_band_eV": {"HSE06": 3.05, "DD-r²SCAN": 3.23, "r²SCAN": 2.5}, "growth_of_its_distance_from_the_valence_band_meV_per_GPa": {"HSE06": -8, "DD-r²SCAN": -8, "r²SCAN": -9}, "growth_of_its_distance_from_the_conduction_band_meV_per_GPa": {"HSE06": 71, "DD-r²SCAN": 70, "r²SCAN": 68}}], "agreement_of_the_methods": "Each of the defect's volumes and slopes has 3 methods. Of the 24 that aren't close to zero, they agree on every sign, and their range is a median 6% of the largest size. They agree on the order of the charges' volumes.", "series_in_HSE06": {"hydrostatic_pressure": {"volume_change_%": [-1.5, 0.0, 1.5], "pressure_GPa": [1.16, 0.0, -1.09], "band_gap_eV": [3.356, 3.285, 3.214], "charge_+1": {"change_in_formation_energy_meV": [126, 0, -124], "the_same_at_the_conduction_band_meV": [198, 0, -194], "mean_distance_from_Ag_to_its_1_nearest_H_Å": [2.121, 2.142, 2.165], "mean_distance_from_H_to_its_1_nearest_S_Å": [1.347, 1.348, 1.348]}, "charge_0": {"change_in_formation_energy_meV": [114, 0, -112], "mean_distance_from_Ag_to_its_1_nearest_H_Å": [2.049, 2.069, 2.094], "mean_distance_from_H_to_its_1_nearest_S_Å": [1.356, 1.356, 1.357]}, "charge_-2": {"change_in_formation_energy_meV": [90, 0, -96], "mean_distance_from_H_to_its_2_nearest_Zn_Å": [1.777, 1.766, 1.759], "mean_distance_from_Ag_to_its_4_nearest_S_Å": [2.512, 2.527, 2.541]}, "(+1/0)_above_the_valence_band_eV": [0.06, 0.073, 0.085], "(0/-2)_above_the_valence_band_eV": [3.034, 3.046, 3.054]}, "biaxial_strain_on_(0 0 1)_unless_another_is_named": {"strain_%": [-2.0, -1.0, 0.0, 1.0, 2.0], "stress_GPa": [-1.97, -0.95, 0.0, 0.9, 1.75], "volume_change_per_unit_strain": 0.82, "band_gap_eV": [3.301, 3.295, 3.285, 3.195, 3.109], "rise_of_the_valence_top_beyond_its_mean_slope_meV": [58, 27, 0, 50, 95], "what_spin–orbit_coupling_would_add_to_that_rise_meV": [-1, 0, 0, -14, -19], "charge_+1": {"plane": ["(0 1 0)", "(0 1 0)", null, "(0 0 1)", "(0 0 1)"], "change_in_formation_energy_meV": [141, 76, 0, -49, -106], "the_same_at_the_conduction_band_meV": [157, 86, 0, -139, -282], "mean_distance_from_Ag_to_its_1_nearest_H_Å": [2.115, 2.127, 2.142, 2.148, 2.158], "mean_distance_from_H_to_its_1_nearest_S_Å": [1.348, 1.348, 1.348, 1.348, 1.348]}, "charge_0": {"change_in_formation_energy_meV": [113, 59, 0, -64, -132], "mean_distance_from_Ag_to_its_1_nearest_H_Å": [2.054, 2.059, 2.069, 2.083, 2.1], "mean_distance_from_H_to_its_1_nearest_S_Å": [1.357, 1.356, 1.356, 1.357, 1.357]}, "charge_-2": {"plane": ["(0 0 1)", "(0 0 1)", null, "(0 1 0)", "(0 1 0)"], "change_in_formation_energy_meV": [-21, -7, 0, -153, -298], "mean_distance_from_H_to_its_2_nearest_Zn_Å": [1.76, 1.763, 1.766, 1.759, 1.754], "mean_distance_from_Ag_to_its_4_nearest_S_Å": [2.512, 2.519, 2.527, 2.535, 2.544]}, "(+1/0)_above_the_valence_band_eV": [0.045, 0.057, 0.073, 0.058, 0.047], "(0/-2)_above_the_valence_band_eV": [2.979, 3.013, 3.046, 3.002, 2.963]}, "uniaxial_stress_along_[1 1 0]_unless_another_is_named": {"strain_%": [-1.0, 0.0, 1.0], "stress_GPa": [-0.96, 0.0, 0.92], "volume_change_per_unit_strain": 0.42, "band_gap_eV": [3.261, 3.285, 3.238], "rise_of_the_valence_top_beyond_its_mean_slope_meV": [42, 0, 25], "what_spin–orbit_coupling_would_add_to_that_rise_meV": [-13, 0, -5], "charge_+1": {"direction": ["[0 1 1]", null, "[1 -1 0]"], "change_in_formation_energy_meV": [46, 0, -39], "the_same_at_the_conduction_band_meV": [22, 0, -86], "mean_distance_from_Ag_to_its_1_nearest_H_Å": [2.146, 2.142, 2.144], "mean_distance_from_H_to_its_1_nearest_S_Å": [1.347, 1.348, 1.348]}, "charge_0": {"direction": ["[1 1 0]", null, "[1 -1 0]"], "change_in_formation_energy_meV": [26, 0, -35], "mean_distance_from_Ag_to_its_1_nearest_H_Å": [2.059, 2.069, 2.072], "mean_distance_from_H_to_its_1_nearest_S_Å": [1.357, 1.356, 1.356]}, "charge_-2": {"direction": ["[1 -1 0]", null, "[1 1 0]"], "change_in_formation_energy_meV": [-74, 0, -90], "mean_distance_from_H_to_its_2_nearest_Zn_Å": [1.76, 1.766, 1.761], "mean_distance_from_Ag_to_its_4_nearest_S_Å": [2.523, 2.527, 2.531]}, "(+1/0)_above_the_valence_band_eV": [0.054, 0.073, 0.077], "(0/-2)_above_the_valence_band_eV": [2.996, 3.046, 3.018]}}, "run_times": ["HSE06 relaxation and search for lower states of the perfect supercell, in the DFT code (256 atoms): 72 s on one H200.", "HSE06 relaxation and search for lower states, in the DFT code, 3 runs (257 atoms): 87 to 110 s each on one H100.", "HSE06 relaxations and searches for lower states under strain of the perfect supercell, in the DFT code, 6 runs (256 atoms): 132 to 258 s each on one H200.", "HSE06 relaxations and searches for lower states under strain, in the DFT code, 3 runs (257 atoms): 630 to 726 s each on one H100.", "DD-r²SCAN relaxation and search for lower states of the perfect supercell, in the DFT code (256 atoms): 98 s on one H200.", "DD-r²SCAN relaxation and search for lower states, in the DFT code, 3 runs (257 atoms): 125 to 162 s each on one H100.", "r²SCAN relaxation and search for lower states of the perfect supercell, in the DFT code (256 atoms): 295 s on 32 vCPUs (AMD EPYC).", "r²SCAN relaxation and search for lower states, in the DFT code, 3 runs (257 atoms): 425 to 1,379 s each on 32 vCPUs (AMD EPYC 9755, Intel Xeon 6975P-C)."]}